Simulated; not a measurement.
{"material": "C2/c Y₂SiO₅(20-1) on P-31m Li₂ZrF₆(10-11)", "family": "junctions of semiconductors and insulators", "design": {"substrate": "Li2ZrF6", "film": "Y2SiO5", "fit": 1}, "method": "One abrupt interface between two stoichiometric slabs in vacuum, at 0 K, with the film strained to the substrate. Indices are on the axes of each space group's standard setting. Each crystal was relaxed beforehand in r²SCAN+rVV10 in VASP. The learned potential PET-MAD ranked its faces and endings, and with D3 chose the arrangement, and but for magnetic metals and some other magnets set the film's thinning and inner displacements and each slab's far face, which DFT holds as they are. r²SCAN+rVV10 in our DFT code (PAW, 480 eV, dipole correction) relaxed up to 6 Å on each side of the interface, and the same atoms of each slab alone, for up to three pairs of endings. The values are those of the pair with the highest work of separation less the cost of its two cuts, which is the potential's less what the bare slabs gain in DFT. Band edges are those of the unstrained bulk crystals in HSE06, plus any spin–orbit shift from r²SCAN in VASP, lined up by the atoms' potentials in each slab's middle, and followed to the interface along any field there.", "check_against_measurements": {"summary": "The valence offsets were compared with published measurements on 103 pairs, whatever face was measured, and the conduction offsets on 40, many of them derived from measured gaps. They were 0.91 and 0.93 eV off (root mean square). Half of the valence offsets were within 0.38 eV, but 19 missed by over 1 eV, and the worst by 3.9 eV. Sorted afterwards, those with a face that is said to be made neutral by a partly filled plane, or with a warning of a field, did no better than predicting no change, and those with a gap of over 6 eV were about 1.2 eV off. The work and the dipole are unchecked. About a fifth of the library was added after this comparison: most of its magnets, ordered alloys and semimetals, every crystal of over 24 atoms, and those with Pr, Nd or a noble gas.", "properties": {"valence offset": {"bar": "missed, with a mean error in a change of 0.92 eV, against a bar of 0.35 and 1.76 for predicting no change", "least_change_taken_as_resolved": "0.95 eV"}, "conduction offset": {"bar": "missed, with a mean error in a change of 0.70 eV, against a bar of 0.35 and 1.42 for predicting no change", "least_change_taken_as_resolved": "0.95 eV"}}}, "known_limit": "Our DFT code often warns that a k-mesh, which is shifted off Γ, lacks the crystal's symmetry. For 107 bulk crystals with that warning, the HSE06 gaps were within 0.1 eV of VASP's. Its effect on the slabs is untested.", "warnings": ["Only those faces of Y₂SiO₅ that have small cells were tried, so it may have one of lower energy.", "Nothing tests how far the two crystals would react in time, or whether this interface could be grown. Other faces, endings or oxygen contents can give very different values."], "caution": "Some of these results are doubtful; see the notes after them.", "substrate": {"formula": "Li2ZrF6", "space_group": "P-31m", "lattice_lengths_A": [4.905, 4.905, 4.611], "face": "(10-11)", "cells_in_the_ending": 1, "outer_planes_before_relaxing": "F, LiF at 1.2 Å, ZrF at 1.7 Å, LiF at 2.2 Å", "on_the_relaxed_bare_face": "each element's outermost atom lies at a depth of 0.0 Å for F, 1.5 Å for Li and 1.7 Å for Zr", "hse06_gap_eV": 8.98, "r2scan_rvv10_gap_without_spin_orbit_coupling_eV": 7.45, "spin_orbit_coupling_included": true, "bare_ionisation_energy_eV": 11.69, "bare_electron_affinity_eV": 2.71}, "film": {"formula": "Y2SiO5", "space_group": "C2/c", "lattice_lengths_A": [14.412, 6.704, 10.377], "face": "(20-1)", "cells_in_the_ending": 1, "outer_planes_before_relaxing": "O, YO at 1.0 Å, YSiO₂ at 1.5 Å, O at 1.6 Å", "on_the_relaxed_bare_face": "each element's outermost atom lies at a depth of 0.0 Å for O, 0.9 Å for Y and 1.1 Å for Si", "note": "The lattice lengths are the unstrained crystal's, and the bare levels the strained film's.", "hse06_gap_eV": 6.56, "r2scan_rvv10_gap_without_spin_orbit_coupling_eV": 5.42, "spin_orbit_coupling_included": true, "bare_ionisation_energy_eV": 7.44, "bare_electron_affinity_eV": 0.88}, "fit": "1 cell of Y₂SiO₅(20-1) on 2 of Li₂ZrF₆(10-11), with [010] along [11-2-3], in 61.5 Å² and 204 atoms; the film is strained by +2.8% and −0.1% in the plane and −0.7% along its normal", "values": {"valence_offset_eV": 2.63, "conduction_offset_eV": 0.21, "work_of_separation_J_per_m2": 1.39, "shortest_distance_across_A": 1.93, "interface_dipole_eV": -1.62, "alignment": "staggered (type II), with the lower conduction edge in Li₂ZrF₆ and the higher valence edge in Y₂SiO₅"}, "standard_errors": {}, "definitions": {"valence_offset_eV": "The film's valence edge less the substrate's.", "conduction_offset_eV": "The film's conduction edge less the substrate's.", "work_of_separation_J_per_m2": "The energy to part the interface into two relaxed slabs, with the film still strained.", "shortest_distance_across_A": "The shortest distance between an atom of the substrate and one of the film.", "interface_dipole_eV": "How far joining raises the film's levels against the substrate's, from where a common vacuum level puts them."}, "search": ["the learned potential PET-MAD, with D3's dispersion, relaxed 32 placings, and has a work of separation of 1.46 J/m² for this one", "Li₂ZrF₆ ends, before relaxing and in one cell of its face, in F, LiF at 1.2 Å, ZrF at 1.7 Å, LiF at 2.2 Å", "Y₂SiO₅ ends, before relaxing and in one cell of its face, in O, YO at 1.0 Å, YSiO₂ at 1.5 Å, O at 1.6 Å"], "other_endings": [], "bonding": "shortest distance across 1.93 Å (O–Li, the film's atom first); contacts within 1.17 times their covalent radii and 0.7 Å of both atoms' shortest: O–Li 4.9 per nm² at 1.93–2.26 Å, O–Zr 1.6 per nm² at 2.05 Å, Y–F 6.5 per nm² at 2.21–2.27 Å", "structure": {"cell_A": [[-2.453, 6.269, 0.0], [-7.358, -6.269, 0.0], [0.0, 0.0, 53.76]], "symbols": "F F Li F Zr F Li F F F F Li F Zr F Li F F F F Li F Zr F Li F F F F Li F Zr F Li F F F F Li F Zr F Li F F F F Li F Zr F Li F F F F Li F Zr F Li F F F F Li F Zr F Li F F F F Li F Zr F Li F F F F Li F Zr F Li F F F F Li F Zr F Li F F F F Li F Zr F Li F F O O Y O Si Y O O O O Y Si O Y O O O O Y O Si Y O O O O Y Si O Y O O O O Y O Si Y O O O O Y Si O Y O O O O Y O Si Y O O O O Y Si O Y O O O O Y O Si Y O O O O Y Si O Y O O O O Y O Si Y O O O O Y Si O Y O O", "substrate_atoms": 108, "positions_from_the_learned_potential_A": [[-6.55, -0.45, 7.01], [-4.08, 0.86, 7.99], [-7.49, -3.92, 8.5], [-8.24, -2.08, 8.51], [-7.43, -0.2, 8.68], [-1.76, 1.7, 8.99], [-2.43, 3.48, 9.5], [-5.78, -1.05, 9.59], [-6.56, -3.59, 10.13], [-8.18, -0.12, 10.62], [-1.63, 3.6, 11.19], [-2.46, 5.43, 11.39], [-0.81, 0.92, 11.72], [-7.34, -3.52, 12.01], [-6.52, -1.7, 12.21], [-2.46, 0.07, 12.44], [-3.27, 1.84, 12.78], [-8.99, -0.76, 13.26], [-8.18, -3.46, 13.84], [-1.64, 0.2, 14.3], [-2.45, 1.98, 14.59], [-3.27, 3.76, 14.88], [-2.45, 5.6, 15.11], [-4.09, 1.16, 15.35], [-7.36, -3.33, 15.63], [-8.17, -1.55, 15.92], [-1.63, 2.12, 16.39], [-5.72, -0.59, 16.96], [-6.54, -3.19, 17.43], [-7.36, -1.41, 17.71], [-3.27, 0.37, 18.0], [-2.45, 2.21, 18.23], [-1.63, 4.04, 18.47], [-2.45, 5.82, 18.76], [-0.82, 1.33, 19.04], [-6.54, -1.27, 19.51], [-3.27, 2.29, 20.08], [-9.0, -0.32, 20.58], [-7.38, -4.79, 20.79], [-8.18, -3.02, 21.16], [-7.36, -1.19, 21.37], [-1.66, 0.66, 21.61], [-2.51, 2.43, 21.94], [-5.75, -2.07, 22.22], [-4.13, 1.61, 22.84], [-8.12, -1.06, 23.27], [-1.55, 2.61, 23.69], [-2.32, 4.37, 24.24], [-5.73, -0.15, 24.55], [-7.32, -4.63, 24.37], [-6.57, -2.8, 24.79], [-7.37, -1.16, 25.22], [-3.32, 0.68, 25.31], [-1.0, 1.58, 26.11], [-1.64, -0.45, 7.01], [-6.53, -5.4, 7.99], [-5.04, 2.35, 8.5], [-3.33, -2.08, 8.51], [-2.53, -0.2, 8.68], [-6.66, 1.7, 8.99], [-4.88, -2.79, 9.5], [-3.33, 5.22, 9.59], [-4.11, 2.68, 10.13], [-3.28, -0.12, 10.62], [-4.09, -2.67, 11.19], [-4.91, -0.84, 11.39], [-5.71, 0.92, 11.72], [-4.89, 2.74, 12.01], [-4.07, 4.57, 12.21], [-7.37, 0.07, 12.44], [-5.72, -4.43, 12.78], [-4.09, -0.76, 13.26], [-5.72, 2.8, 13.84], [-6.54, 0.2, 14.3], [-7.36, 1.98, 14.59], [-5.72, -2.51, 14.88], [-4.91, -0.67, 15.11], [-6.54, -5.1, 15.35], [-4.91, 2.94, 15.63], [-3.27, -1.55, 15.92], [-6.54, 2.12, 16.39], [-0.82, -0.59, 16.96], [-4.09, 3.08, 17.43], [-2.45, -1.41, 17.71], [-8.18, 0.37, 18.0], [-4.91, -4.06, 18.23], [-4.09, -2.23, 18.47], [-4.91, -0.45, 18.76], [-5.72, 1.33, 19.04], [-1.63, -1.27, 19.51], [-5.72, -3.98, 20.08], [-4.08, -0.32, 20.58], [-4.89, 1.44, 20.88], [-5.7, 3.23, 21.13], [-2.42, -1.2, 21.35], [-6.53, 0.63, 21.62], [-4.87, -3.82, 21.83], [-3.29, 4.19, 22.22], [-6.5, -4.69, 22.57], [-3.29, -1.16, 23.17], [-6.6, 2.52, 23.69], [-4.91, -1.91, 24.02], [-0.82, -0.16, 24.12], [-5.04, 1.79, 24.67], [-3.93, 3.46, 24.88], [-2.37, -1.05, 24.78], [-8.06, 1.06, 25.41], [-3.83, -1.95, 25.62], [-5.78, -2.8, 46.75], [-2.49, 2.46, 46.26], [-2.3, 0.3, 45.84], [-7.49, -5.19, 45.89], [-4.64, -2.86, 45.64], [-7.8, -3.03, 45.69], [-7.94, -0.75, 45.44], [-3.43, -1.72, 45.81], [-3.25, 5.24, 44.83], [-5.56, -2.45, 44.3], [-5.81, -0.18, 44.82], [-9.29, -0.04, 44.89], [-6.27, 2.05, 45.17], [-3.94, 3.14, 44.77], [-3.79, 0.84, 44.39], [-1.68, 3.26, 43.76], [-9.0, 0.66, 43.46], [-6.01, 0.22, 42.79], [-4.98, -4.11, 42.65], [-4.78, 2.85, 42.5], [-1.26, 3.19, 42.2], [-3.82, 0.79, 42.14], [-2.22, -0.8, 42.02], [-7.01, -3.16, 41.93], [-4.42, -2.2, 41.57], [-1.91, 1.84, 41.57], [-0.25, 0.25, 41.47], [-2.79, -2.22, 41.46], [-9.08, -1.81, 41.24], [-6.49, -1.09, 41.08], [-7.89, 0.83, 40.87], [-4.78, 0.23, 40.22], [-4.68, 3.86, 39.95], [-0.28, 0.02, 39.29], [-2.5, 3.94, 39.08], [-7.38, -1.2, 38.92], [-4.49, 0.75, 38.71], [-8.06, 0.95, 38.68], [-5.52, -3.05, 38.58], [-3.26, 1.81, 38.6], [-8.12, -3.48, 38.06], [-5.86, 1.38, 38.08], [-3.32, -2.62, 37.97], [-6.88, -2.42, 37.94], [-3.99, -0.47, 37.74], [-1.52, 0.66, 37.57], [-3.74, 4.58, 37.37], [-6.7, -5.53, 36.7], [-6.59, -1.9, 36.43], [-3.49, -2.5, 35.78], [-4.88, -0.58, 35.57], [-2.31, 0.14, 35.41], [-8.59, 0.55, 35.19], [-3.76, 4.36, 35.18], [-2.11, 2.76, 35.08], [-6.95, 0.53, 35.08], [-4.35, 1.41, 34.55], [-9.2, -0.82, 34.55], [-7.54, -2.42, 34.44], [-2.72, 1.39, 34.43], [-6.55, -4.47, 34.22], [-6.42, 2.52, 34.05], [-5.37, -1.83, 33.84], [-4.71, 3.84, 33.19], [-2.16, 1.2, 32.93], [-7.57, -2.64, 32.26], [-7.33, -4.99, 32.05], [-4.86, -3.86, 31.89], [-4.46, 4.38, 31.69], [-5.55, -1.72, 31.66], [-5.47, 0.56, 31.68], [-3.17, 5.38, 31.58], [-8.05, 0.13, 31.1], [-3.36, -1.17, 31.16], [-3.33, 1.05, 31.0], [-6.8, 1.16, 30.96], [-4.06, 3.16, 30.65], [-8.83, -1.98, 30.49], [-1.28, 1.92, 30.4], [-6.69, -1.91, 29.73], [-6.43, 1.51, 29.42], [-3.43, 1.01, 28.74], [-4.78, 2.95, 28.45], [-2.37, 3.49, 28.3], [-5.99, -2.3, 28.32], [-1.23, 1.45, 28.3], [-9.34, -0.21, 28.47], [-4.35, -2.23, 28.42], [-1.74, -1.14, 27.44], [-6.52, -3.76, 27.88], [-7.5, 0.82, 27.59], [-2.55, 4.88, 27.43], [-6.29, -1.05, 27.29], [-4.08, -0.39, 27.15], [-5.43, 1.62, 26.69], [-9.09, -1.34, 26.07]], "relaxed_positions_A": [[-6.55, -0.45, 7.01], [-4.08, 0.86, 7.99], [-7.49, -3.92, 8.5], [-8.24, -2.08, 8.51], [-7.43, -0.2, 8.68], [-1.76, 1.7, 8.99], [-2.43, 3.48, 9.5], [-5.78, -1.05, 9.59], [-6.56, -3.59, 10.13], [-8.18, -0.12, 10.62], [-1.63, 3.6, 11.19], [-2.46, 5.43, 11.39], [-0.81, 0.92, 11.72], [-7.34, -3.52, 12.01], [-6.52, -1.7, 12.21], [-2.46, 0.07, 12.44], [-3.27, 1.84, 12.78], [-8.99, -0.76, 13.26], [-8.18, -3.46, 13.84], [-1.64, 0.2, 14.3], [-2.45, 1.98, 14.59], [-3.27, 3.76, 14.88], [-2.45, 5.6, 15.11], [-4.09, 1.16, 15.35], [-7.36, -3.33, 15.63], [-8.17, -1.55, 15.92], [-1.63, 2.12, 16.39], [-5.72, -0.59, 16.96], [-6.54, -3.19, 17.43], [-7.36, -1.41, 17.71], [-3.27, 0.37, 18.0], [-2.45, 2.21, 18.23], [-1.63, 4.04, 18.47], [-2.45, 5.82, 18.76], [-0.82, 1.33, 19.04], [-6.54, -1.27, 19.51], [-3.27, 2.29, 20.08], [-9.0, -0.32, 20.57], [-7.38, -4.79, 20.8], [-8.18, -3.02, 21.14], [-7.37, -1.19, 21.38], [-1.66, 0.66, 21.6], [-2.51, 2.42, 21.96], [-5.74, -2.06, 22.2], [-4.14, 1.61, 22.83], [-8.12, -1.05, 23.26], [-1.53, 2.6, 23.69], [-2.3, 4.36, 24.24], [-5.73, -0.14, 24.54], [-7.3, -4.66, 24.38], [-6.57, -2.81, 24.77], [-7.35, -1.18, 25.28], [-3.33, 0.68, 25.3], [-0.99, 1.56, 26.1], [-1.64, -0.45, 7.01], [-6.53, -5.4, 7.99], [-5.04, 2.35, 8.5], [-3.33, -2.08, 8.51], [-2.53, -0.2, 8.68], [-6.66, 1.7, 8.99], [-4.88, -2.79, 9.5], [-3.33, 5.22, 9.59], [-4.11, 2.68, 10.13], [-3.28, -0.12, 10.62], [-4.09, -2.67, 11.19], [-4.91, -0.84, 11.39], [-5.71, 0.92, 11.72], [-4.89, 2.74, 12.01], [-4.07, 4.57, 12.21], [-7.37, 0.07, 12.44], [-5.72, -4.43, 12.78], [-4.09, -0.76, 13.26], [-5.72, 2.8, 13.84], [-6.54, 0.2, 14.3], [-7.36, 1.98, 14.59], [-5.72, -2.51, 14.88], [-4.91, -0.67, 15.11], [-6.54, -5.1, 15.35], [-4.91, 2.94, 15.63], [-3.27, -1.55, 15.92], [-6.54, 2.12, 16.39], [-0.82, -0.59, 16.96], [-4.09, 3.08, 17.43], [-2.45, -1.41, 17.71], [-8.18, 0.37, 18.0], [-4.91, -4.06, 18.23], [-4.09, -2.23, 18.47], [-4.91, -0.45, 18.76], [-5.72, 1.33, 19.04], [-1.63, -1.27, 19.51], [-5.72, -3.98, 20.08], [-4.08, -0.32, 20.57], [-4.89, 1.44, 20.91], [-5.71, 3.24, 21.12], [-2.42, -1.2, 21.35], [-6.53, 0.64, 21.61], [-4.87, -3.82, 21.84], [-3.28, 4.19, 22.19], [-6.5, -4.7, 22.56], [-3.29, -1.15, 23.16], [-6.61, 2.52, 23.68], [-4.92, -1.9, 24.02], [-0.83, -0.17, 24.09], [-5.05, 1.8, 24.68], [-3.93, 3.46, 24.84], [-2.36, -1.04, 24.78], [-8.06, 1.05, 25.43], [-3.82, -1.95, 25.6], [-5.77, -2.79, 46.76], [-2.48, 2.47, 46.26], [-2.29, 0.3, 45.84], [-7.48, -5.19, 45.89], [-4.62, -2.85, 45.64], [-7.79, -3.02, 45.69], [-7.93, -0.74, 45.44], [-3.42, -1.72, 45.81], [-3.24, 5.25, 44.83], [-5.55, -2.44, 44.3], [-5.79, -0.17, 44.82], [-9.28, -0.03, 44.9], [-6.26, 2.06, 45.17], [-3.93, 3.15, 44.77], [-3.78, 0.84, 44.39], [-1.67, 3.27, 43.76], [-8.99, 0.67, 43.46], [-6.0, 0.23, 42.79], [-4.97, -4.11, 42.66], [-4.77, 2.86, 42.5], [-1.25, 3.2, 42.2], [-3.81, 0.8, 42.14], [-2.21, -0.79, 42.02], [-7.0, -3.15, 41.93], [-4.41, -2.19, 41.58], [-1.9, 1.85, 41.58], [-0.24, 0.25, 41.47], [-2.78, -2.21, 41.46], [-9.07, -1.8, 41.25], [-6.48, -1.08, 41.08], [-7.88, 0.84, 40.87], [-4.77, 0.24, 40.22], [-4.67, 3.87, 39.95], [-0.27, 0.03, 39.29], [-2.49, 3.95, 39.08], [-7.37, -1.19, 38.92], [-4.48, 0.76, 38.71], [-8.05, 0.96, 38.68], [-5.51, -3.04, 38.58], [-3.25, 1.82, 38.6], [-8.11, -3.47, 38.06], [-5.85, 1.39, 38.08], [-3.31, -2.61, 37.97], [-6.87, -2.41, 37.94], [-3.98, -0.46, 37.74], [-1.51, 0.66, 37.57], [-3.73, 4.59, 37.37], [-6.69, -5.52, 36.7], [-6.58, -1.89, 36.43], [-3.48, -2.49, 35.78], [-4.87, -0.57, 35.57], [-2.3, 0.15, 35.41], [-8.58, 0.56, 35.19], [-3.75, 4.37, 35.18], [-2.1, 2.77, 35.08], [-6.94, 0.54, 35.08], [-4.34, 1.42, 34.55], [-9.19, -0.81, 34.55], [-7.53, -2.41, 34.45], [-2.71, 1.4, 34.44], [-6.54, -4.46, 34.22], [-6.41, 2.53, 34.06], [-5.36, -1.82, 33.85], [-4.7, 3.85, 33.19], [-2.15, 1.21, 32.93], [-7.56, -2.63, 32.26], [-7.32, -4.98, 32.06], [-4.85, -3.85, 31.89], [-4.44, 4.39, 31.69], [-5.54, -1.71, 31.68], [-5.45, 0.56, 31.68], [-3.16, 5.39, 31.57], [-8.04, 0.14, 31.07], [-3.35, -1.18, 31.14], [-3.31, 1.05, 31.01], [-6.78, 1.17, 30.97], [-4.03, 3.17, 30.66], [-8.82, -1.98, 30.5], [-1.27, 1.92, 30.39], [-6.68, -1.89, 29.73], [-6.4, 1.53, 29.43], [-3.43, 1.03, 28.73], [-4.76, 2.97, 28.47], [-2.35, 3.51, 28.3], [-6.0, -2.28, 28.31], [-1.22, 1.46, 28.3], [-9.33, -0.18, 28.42], [-4.35, -2.23, 28.4], [-1.74, -1.14, 27.43], [-6.53, -3.74, 27.87], [-7.49, 0.87, 27.62], [-2.54, 4.89, 27.41], [-6.3, -1.03, 27.28], [-4.07, -0.38, 27.15], [-5.41, 1.63, 26.69], [-9.11, -1.36, 26.04]], "largest_force_eV_per_A": 0.01}, "notes_on_the_results": {"warnings": ["The joined cell has rearranged, moving an atom of F in Li₂ZrF₆ by 2.7 Å, and another search could end elsewhere.", "The crystals have begun to react or mix, and the values include that. These atoms have lost at least half of their shortest bonds to their own crystal, and are bonded to the other: 1 F of Li₂ZrF₆ (from Zr to Y)."]}, "run_times": ["structure search with the learned potential PET-MAD and D3 (204 atoms): 674 s on 16 vCPUs (AMD EPYC).", "r²SCAN+rVV10 potentials and edges of a bulk crystal in our DFT code, 2 runs (9 to 32 atoms): 6 to 22 s each on 16 vCPUs (AMD EPYC, Intel Xeon).", "HSE06 band edges of a bulk crystal in our DFT code (9 atoms): 6 s on 16 vCPUs (AMD EPYC).", "HSE06 band edges of a bulk crystal in our DFT code (32 atoms): 7 s on 60 vCPUs (AMD EPYC).", "r²SCAN+rVV10 relaxation of a slab in our DFT code, 3 runs (96 to 204 atoms): 118 to 783 s each on 16 vCPUs (Intel Xeon).", "r²SCAN+rVV10 single point of a slab in our DFT code, 3 runs (96 to 204 atoms): 31 to 185 s each on 16 vCPUs (Intel Xeon)."]}